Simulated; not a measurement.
{"formula": "Ba2Pt9Ga16", "space_group": "Immm", "property": "plasma frequency and Fermi velocity", "method": {"name": "r²SCAN", "program": "The DFT code and BoltzTraP2 26.3.1", "known_error": "In our tests on 28 metals, its plasma frequencies missed the measured ones by 13% in the median and were mostly too high, most of all in the magnets Fe and FeSn, at 1.7 and 2.6 times the measured."}, "notes": ["BoltzTraP2 interpolated the bands from 1472 irreducible k-points. The sums over the Fermi surface are at 300 K, without spin–orbit coupling. The plasma frequency is Drude's, unscreened. All electrons are taken to have one mean free path λ, which isn't calculated. Correlations that make electrons heavier are left out."], "structure": {"cell": {"a": 4.143, "b": 12.634, "c": 18.435}, "sites": [["Ba", "4i", 0, 0, 0.2255], ["Pt", "2a", 0, 0, 0], ["Pt", "4h", 0, 0.2324, 0.5], ["Pt", "4j", 0.5, 0, 0.3781], ["Pt", "8l", 0, 0.3057, 0.3448], ["Ga", "4g", 0, 0.3896, 0], ["Ga", "4j", 0.5, 0, 0.0846], ["Ga", "8l", 0, 0.1159, 0.3902], ["Ga", "8l", 0, 0.1704, 0.0745], ["Ga", "8l", 0, 0.3047, 0.2059]], "relaxed_in": "r²SCAN", "starting_structure": "a guess, made by putting other elements into another crystal's structure, and relaxing or resizing it with learned potentials"}, "values": {"plasma_frequency_eV": 4.18, "rms_fermi_velocity_1e5_m_per_s": 5.82, "resistivity_times_mean_free_path_1e-16_ohm_m2": 17.8, "lowest_plasma_frequency_eV": 2.58, "highest_plasma_frequency_eV": 6.15, "resistivity_times_mean_free_path_along_best_axis_1e-16_ohm_m2": 8.92, "resistivity_times_mean_free_path_along_worst_axis_1e-16_ohm_m2": 37.9}, "ground_state": {"method": "r²SCAN", "program": "dft", "energy_above_hull_meV_per_atom": 5, "magnetic_order": "none"}, "notes_on_the_results": {"notes": ["The plasma frequency is 6.15 eV along a, 2.83 along b and 2.58 along c, with a root mean square of 4.18. On their own k-mesh, these sums have 0.35 states per eV and atom at the Fermi level.", "The resistivity times λ is 8.92 × 10⁻¹⁶ Ω m² along a, 33.4 along b and 37.9 along c, with a harmonic mean of 17.8."]}, "run_times": {"this_property": ["r²SCAN single point with band energies, 11 runs (27 atoms, 144 k-points): from 44 s (bands at 44 k-points) to 4.9 min (bands at 491 k-points) on 16 vCPUs (Intel Xeon), summing to 33 min.", "BoltzTraP2, band interpolation and Boltzmann transport, 5 runs (27 atoms, 15 bands): from 2 s (44 irreducible k-points) to 12 s (1,472 irreducible k-points) on 4 vCPUs (AMD EPYC), summing to 25 s.", "Together these used 8.7 vCPU-hours."]}}